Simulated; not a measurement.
{"formula": "TaPt9Ga2", "space_group": "P4/mmm", "property": "orbital make-up of the electronic states", "method": {"name": "r²SCAN, with Löwdin's projections of the states", "program": "our DFT code", "known_error": "In our tests on 61 crystals, our DFT code and VASP agreed within 0.05 eV on a centre and 1 point on a share nine times in ten, but another choice of orbitals often changes a share by 10 to 60% of itself, and typically moves a centre by 0.1 eV, or by 0.3 for an early metal's d and 0.7 for a metal's p."}, "notes": ["Our DFT code projects the states on free atoms' orbitals, made orthogonal by Löwdin's method, and our own script averages over energy, so counts and shares are approximate.", "A shell's centre is the mean energy of the middle 80% of its filled states, over all its element's atoms, and its marks are the means around their 10% and 90% points. Its count includes its share of the bonds, so a formally empty shell has one too.", "Energies are from the Fermi level, and states are counted down to −12 eV, or −17 for Ta 5d, Ga 4s and Ga 4p. A shell may have gaps between its marks, so its centre is a mean and needn't be a level. Weight in a distant band can pull a mark far out, and the centre too.", "Densities of states are of both spins, and are converged to about 5%, except beside narrow peaks and in dips. Those at the Fermi level are averaged over about 0.1 eV, so beside a steep edge they take in its tail.", "The rest of the states lies in shells that aren't named, such as most elements' outer s, or in no orbital, as between the atoms. Most metals' empty p shells aren't projected on, so their neighbours' counts and shares take in part of that weight.", "These states are calculated without spin–orbit coupling, which would split Pt 5d and Ta 5d."], "structure": {"cell": {"a": 3.94, "c": 11.75}, "sites": [["Ta", "1a", 0, 0, 0], ["Pt", "1c", 0.5, 0.5, 0], ["Pt", "2e", 0, 0.5, 0.5], ["Pt", "2h", 0.5, 0.5, 0.3322], ["Pt", "4i", 0, 0.5, 0.1643], ["Ga", "2g", 0, 0, 0.3422]], "relaxed_in": "r²SCAN", "starting_structure": "a guess, made by putting other elements into another crystal's structure, and relaxing or resizing it with learned potentials"}, "values": {"filled_shells": {"Ta 5d": {"electrons_per_atom": 3.7, "centre_eV": -4.3, "lower_mark_eV": -7.0, "upper_mark_eV": -1.4}, "Pt 5d": {"electrons_per_atom": 8.9, "centre_eV": -3.71, "lower_mark_eV": -6.3, "upper_mark_eV": -1.2}, "Ga 4s": {"electrons_per_atom": 1.3, "centre_eV": -7.0, "lower_mark_eV": -9.8, "upper_mark_eV": -1.1}, "Ga 4p": {"electrons_per_atom": 2.1, "centre_eV": -4.98, "lower_mark_eV": -8.0, "upper_mark_eV": -1.8}}, "states_at_the_fermi_level_per_eV_per_atom": 0.4, "mean_states_per_eV_per_atom_in_ranges_from_the_fermi_level": {"−1.5 to 0 eV": 0.7, "−0.3 to 0 eV": 0.56, "0 to 0.3 eV": 0.28, "0 to 1.5 eV": 0.42}, "shares_at_the_fermi_level_percent": {"Pt 5d": 89, "Ga 4p": 4, "Ta 5d": 2, "Ga 4s": 2, "the rest": 4}, "states_at_the_fermi_level_per_eV_per_atom_of_its_element": {"Ta 5d": 0.095, "Pt 5d": 0.47, "Ga 4s": 0.037, "Ga 4p": 0.089}}, "ground_state": {"method": "r²SCAN", "program": "our DFT code", "energy_above_hull_meV_per_atom": 0, "magnetic_order": "none"}, "notes_on_the_results": {"notes": ["Within 1.5 eV of the Fermi level the density of states, per eV and atom and averaged over about 0.1 eV, is highest (1.14) at −1.40 eV. Within 1.5 eV of the Fermi level it is lowest (0.091) at +0.50 eV."]}, "run_times": {"this_property": ["Our DFT code, r²SCAN single point with density of states (12 atoms, 243 k-points, 1,734-point k-mesh for the density of states): 25 s on 16 vCPUs (AMD EPYC)."]}}